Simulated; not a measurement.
{"formula": "Nb6C5", "space_group": "P3_112", "property": "orbital make-up of the electronic states", "method": {"name": "r²SCAN, with Löwdin's projections of the states", "program": "our DFT code", "known_error": "In our tests on 61 crystals, our DFT code and VASP agreed within 0.05 eV on a centre and 1 point on a share nine times in ten, but another choice of orbitals often changes a share by 10 to 60% of itself, and typically moves a centre by 0.1 eV, or by 0.3 for an early metal's d and 0.7 for a metal's p."}, "notes": ["Our DFT code projects the states on free atoms' orbitals, made orthogonal by Löwdin's method, and our own script averages over energy, so counts and shares are approximate.", "A shell's centre is the mean energy of the middle 80% of its filled states, over all its element's atoms, and its marks are the means around their 10% and 90% points. Its count includes its share of the bonds, so a formally empty shell has one too.", "Energies are from the Fermi level, and states are counted down to −17 eV. A shell may have gaps between its marks, so its centre is a mean and needn't be a level. Weight in a distant band can pull a mark far out, and the centre too.", "Densities of states are of both spins, and are converged to about 5%, except beside narrow peaks and in dips. Those at the Fermi level are averaged over about 0.1 eV, so beside a steep edge they take in its tail.", "The rest of the states lies in shells that aren't named, such as most elements' outer s, or in no orbital, as between the atoms. Most metals' empty p shells aren't projected on, so their neighbours' counts and shares take in part of that weight."], "values": {"filled_shells": {"Nb 4d": {"electrons_per_atom": 4.0, "centre_eV": null, "lower_mark_eV": null, "upper_mark_eV": -0.9}, "C 2p": {"electrons_per_atom": 3.2, "centre_eV": -4.72, "lower_mark_eV": -6.4, "upper_mark_eV": -2.9}}, "states_at_the_fermi_level_per_eV_per_atom": 0.32, "mean_states_per_eV_per_atom_in_ranges_from_the_fermi_level": {"−1.5 to 0 eV": 0.27, "−0.3 to 0 eV": 0.32, "0 to 0.3 eV": 0.32, "0 to 1.5 eV": 0.47}, "shares_at_the_fermi_level_percent": {"Nb 4d": 82, "C 2p": 14, "the rest": 4}, "states_at_the_fermi_level_per_eV_per_atom_of_its_element": {"Nb 4d": 0.48, "C 2p": 0.098}}, "structure": {"cell": {"a": 5.489, "c": 15.475}, "sites": [["Nb", "6c", 0.0914, 0.2033, 0.9178], ["Nb", "6c", 0.0905, 0.5364, 0.2554], ["Nb", "6c", 0.4429, 0.2003, 0.7493], ["C", "3a", 0.1104, 0.8896, "1/3"], ["C", "3a", 0.4434, 0.5566, "1/3"], ["C", "3a", 0.7773, 0.2227, "1/3"], ["C", "3b", 0.1135, 0.8865, "5/6"], ["C", "3b", 0.7784, 0.2216, "5/6"]], "relaxed_in": "r²SCAN", "starting_structure": "a guess, made by putting other elements into another crystal's structure, and relaxing or resizing it with learned potentials"}, "ground_state": {"method": "r²SCAN", "program": "our DFT code", "energy_above_hull_meV_per_atom": 0, "magnetic_order": "none"}, "notes_on_the_results": {"notes": ["Part of Nb 4d lies far down, among the s bands, which pull its lower mark down to −9.4 eV, and can pull its centre too, which comes out at −4.06 eV, so neither is given as a value.", "Within 1.5 eV of the Fermi level the density of states, per eV and atom and averaged over about 0.1 eV, is highest (0.58) at +1.45 eV. Within 1.5 eV of the Fermi level it is lowest (0.18) at −0.60 eV."]}, "run_times": {"this_property": ["Our DFT code, r²SCAN single point with density of states (33 atoms, 192 k-points, 980-point k-mesh for the density of states): 1.9 min on 16 vCPUs (AMD EPYC)."]}}